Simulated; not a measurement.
{"reaction": "HF + cyclo[OSiH2OSiH2OSiH2] → HOSiH2OSiH2OSiH2F", "site": "cyclo[OSiH2OSiH2OSiH2] stands for a siloxane ring of three Si. The surface is silica.", "what": "Exchange, which opens the ring. It breaks H–F and Si–O, and makes H–O and Si–F.", "about": "In area-selective deposition, unwanted growth often starts at a few sites or flaws of the surface that should stay bare. This is one first reaction at such a site, of a precursor, a fragment of one, an inhibitor, a co-reactant or a by-product. The second reactant is a small molecule that stands for one site of a surface, and its other groups only cap the bonds that would go on into the solid. It's free in the gas, so it lacks the solid's stiffness, crowding and neighbouring sites, and a cap that bends round and binds can set a value or a trend. Each molecule is taken as a monomer, though some dimerise, as many of Al's do. The entropies and rates are those of two free molecules, so they don't give a chance of sticking to a surface. The reaction was listed by rule, so the same pair may react faster in another way, and its molecules may never have been made. A complex may be held by a cap, and needn't be the lowest. Formulas show which atoms were joined at the start, and no multiple bonds.", "method": {"program": "PySCF 2.15.1, in Gaussian basis sets with density fitting. Elements beyond Kr have scalar-relativistic core potentials, and lighter ones no relativity.", "search": "The learned potential OrbMol-v2 searched each molecule's shapes, conformers and spins. It sought the path from random guesses with the bonds half made, and by drawing the free molecules together, and followed each saddle down on both sides. Isomers of one complex are taken to interconvert freely.", "structures": "The lowest few forms of each molecule and the lowest path's saddles were relaxed in ωB97X-D3(BJ), in def2-TZVP with def2-SVP on C and H. So were that path's intermediates, and the reactants' complex and the deepest one where the potential binds them by over 34 kJ/mol, in one whole spin. That functional also gave the harmonic vibrations (by finite differences), the dipoles, the Mayer bond orders and the Hirshfeld charges, whose free atoms are spherical, spin-restricted Hartree–Fock ones.", "energies": "Single points on those structures in def2-TZVPD, with no counterpoise correction. ωB97M-V is the main method, and each molecule has the spin that is lowest in it. Open shells are unrestricted, and so is a singlet saddle, pair's complex or molecule with a partly filled d shell, where ωB97X-D3(BJ) finds that lower. Those states were tested for stability only in that functional, from which the others start. The d⁰ molecules of Cr, Ru and Os were tested too, unless a doubt says otherwise, but are taken as open shells only where all four functionals prefer that by 8 kJ/mol or more, since exact exchange favours it. Other singlet molecules are restricted and untested. r²SCAN has no exact exchange, and usually puts barriers too low. Spin–orbit coupling is left out, but for the levels of free O, OH and halogen atoms, which are from separate first-order PBE0 runs in our DFT code.", "CCSD(T)": "On restricted Hartree–Fock orbitals with a frozen core, in def2-TZVPP, plus MP2's change on going to def2-QZVPP. It isn't extrapolated to a complete basis. Transition metals' outer s and p shells, and the d shells of Ga to Br and In to I, are correlated in these valence bases with no counterpoise correction, which overbinds their saddles and complexes (by up to 26 kJ/mol, or 39%, in a few tests in MP2).", "thermal_terms": "Ideal gases at 1 bar, of rigid rotors with unscaled harmonic vibrations, each in one conformer. The entropy of modes under about 100 cm⁻¹ is damped by Grimme's formula. All the methods share these terms.", "rates": "Transition-state theory from the free reactants over each saddle, with Eckart's tunnelling. That is in series with their meeting, as hard spheres 5 Å across, and with the products' parting, by detailed balance with such a meeting (or for a single product, with its falling apart at kT/h). They're forward rates, in the limit of high pressure, with any complex in a steady state. An error of 10 kJ/mol changes one eightfold at 300 °C. The shared entropies' error can be tenfold too, and isn't in the spread."}, "known_errors": ["Against measurements on small molecules, ωB97M-V missed three of our five marks. Its reaction enthalpies are off by 7 kJ/mol on average (8%) in 27 cases with no transition metal, which passed, and by 20 (24%) in 14 with one, which missed. Its 16 rates of abstraction are off threefold on average, which passed. Its 12 other rates are off twentyfold, and their changes between like cases by 106%, which missed. The worst are its only two of transition metals: Ti(NMe2)4 with NH3 is ten million times too slow, for no known reason, and Fe(CO)4 with H2, which changes spin, 20,000 times too fast. Its 20 activation energies are off by 7 kJ/mol (42%), which missed. In that order CCSD(T), which lacks that Ti case, is off by 6%, 16%, elevenfold, eightfold and 21%. Four more cases have no calculated rate. Nearly all the rates are of silanes and germanes, and none is of Mo, W, Ru, Rh or Ir, nor of an exchange between centres, a silylation, an addition to an oxo or a transfer of O.", "In 47 random cases with a rate, most of them small, a separate search from other random starts gave one over ten times higher in 1 (2%), by 300,000 times, and over ten times lower in 2.", "DFT refines only the potential's lowest saddle for a stage, unless that fails. ", "No site's model was checked against a measurement on a surface. So a small difference between two sites may be chance."], "molecules": {"HF": {"spin": "singlet", "reacting_bonds": ["H–F 0.93 Å, order 0.97"], "dipole_D": 1.9, "symmetry_number": 1}, "cyclo[OSiH2OSiH2OSiH2]": {"spin": "singlet", "reacting_bonds": ["Si–O 1.64 Å, order 1.11"], "charges_e": ["Si +0.51"], "dipole_D": 0.0, "symmetry_number": 6}, "HOSiH2OSiH2OSiH2F": {"spin": "singlet", "reacting_bonds": ["H–O 0.97 Å, order 0.92", "Si–F 1.61 Å, order 1.02"], "charges_e": ["Si +0.51"], "dipole_D": 1.22, "symmetry_number": 1}}, "the_parted_bond_in_the_product": "H–F 2.06 Å, order 0.03", "reaction_enthalpy_at_298_K_kJ_mol": {"ωB97M-V": -56.9, "PW6B95-D3(BJ)": -54.3, "PBE0-D3(BJ)": -55.7, "r²SCAN-D4": -61.7, "CCSD(T)": -54.5, "range": "7.4 kJ/mol, 13% of their mean size", "signs": "agree"}, "of_which_zero_point_kJ_mol": 8.0, "reaction_entropy_at_298_K_J_mol_K": -98.3, "ωB97M-V_reaction_free_energy_at_1_bar_kJ_mol": {"100 °C": -19.7, "200 °C": -9.0, "300 °C": 1.6, "400 °C": 12.2}, "paths": [{"whole_spin": "singlet", "tries": 192, "path": "The lowest found. A lower one may exist.", "stages": [{"saddle_between": "the reactants' complex and the product, by descents in DFT", "imaginary_mode_cm-1": "601i", "enthalpy_over_the_free_reactants_at_298_K_kJ_mol": {"ωB97M-V": 62.1, "PW6B95-D3(BJ)": 62.5, "PBE0-D3(BJ)": 59.6, "r²SCAN-D4": 54.4, "CCSD(T)": 73.8, "range": "19.4 kJ/mol, 31% of their mean size", "signs": "agree"}, "of_which_zero_point_kJ_mol": 2.2, "entropy_at_298_K_J_mol_K": -128.0, "parting": ["H–F 1.29 Å, order 0.34", "Si–O 1.81 Å, order 0.73"], "forming": ["H–O 1.10 Å, order 0.59", "Si–F 1.93 Å, order 0.58"], "charge_on_the_first_reactants_atoms_e": -0.06, "structure_Å": "F 0.00 0.00 0.00; H -0.93 0.61 -0.65; O -0.38 3.41 1.04; Si -0.01 1.80 0.70; H -0.28 1.21 2.02; H 1.35 1.94 0.14; O -1.30 1.64 -0.55; Si -2.24 2.72 -1.45; H -3.64 2.56 -1.01; H -2.06 2.36 -2.87; O -1.67 4.19 -1.12; Si -0.71 4.71 0.13; H -1.47 5.70 0.93; H 0.50 5.31 -0.46"}]}], "rates": {"°C": [100, 200, 300, 400], "log10_rate_constant_cm3_per_molecule_and_s": {"ωB97M-V": [-21.7, -19.7, -18.4, -17.5], "PW6B95-D3(BJ)": [-21.8, -19.8, -18.4, -17.5], "PBE0-D3(BJ)": [-21.3, -19.5, -18.2, -17.3], "r²SCAN-D4": [-20.6, -18.9, -17.7, -16.9], "CCSD(T)": [-23.3, -21.0, -19.5, -18.4], "range": [2.7, 2.1, 1.8, 1.5]}, "ωB97M-V_log10_chance_per_collision": [-12.4, -10.5, -9.2, -8.3], "ωB97M-V_limited_at_300_°C_by": "a saddle", "ωB97M-V_tunnelling_factor_at_the_highest_saddle": [1.3, 1.2, 1.1, 1.1]}, "run_times": ["search over shapes, conformers and spins, with the learned potential OrbMol-v2, 3 runs (2 to 14 atoms): 12 to 112 s each on 4 vCPUs (AMD EPYC, Intel Xeon).", "ωB97X-D3(BJ) relaxations and vibrations, and single points in four functionals, in PySCF (2 atoms): 10 s on 4 vCPUs (AMD EPYC).", "ωB97X-D3(BJ) relaxations and vibrations, and single points in four functionals, in PySCF, 2 runs (12 to 14 atoms): 376 to 861 s each on 8 vCPUs (AMD EPYC).", "search for a reaction's path, with the learned potential OrbMol-v2, 2 runs (14 atoms): 206 to 538 s each on 16 vCPUs (AMD EPYC, Intel Xeon).", "ωB97X-D3(BJ) saddle search and vibrations, and single points in four functionals, in PySCF (14 atoms): 1,475 s on 8 vCPUs (AMD EPYC).", "CCSD(T) in a triple-zeta basis, and MP2 in that and a quadruple-zeta one, in PySCF, 3 runs (12 to 14 atoms): 672 to 2,052 s each on 16 vCPUs (AMD EPYC, Intel Xeon).", "CCSD(T) in a triple-zeta basis, and MP2 in that and a quadruple-zeta one, in PySCF (2 atoms): 4 s on 4 vCPUs (AMD EPYC)."]}